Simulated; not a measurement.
{"series": "Selective deposition: Mo(PhEt)₂ [bis(ethylbenzene)molybdenum] on a layer of SiMe₃(NMe₂) [(dimethylamino)trimethylsilane] on each surface", "what_changes": "the surface", "about": "These values are gathered from the members' own records, and the series may have further members that aren't given here. A pair of members is compared in the methods that have both. The methods disagree on it if two put it in opposite orders, each by more than any stated margin, and it's otherwise too close to tell if one is within that margin. Signs are counted likewise. A percentage is null where the mean size is within the margin. Agreement between methods doesn't show that they're right.", "quantities": [{"quantity": "the whole precursor's adsorption energy on the full layer, in eV", "methods_and_checks": ["Plane-wave PAW DFT on slabs in the DFT code. Learned potentials proposed the structures, r²SCAN+rVV10 converged them, and any other method is a single point on those. Energies have no zero-point terms. Each member has the fastest of its searched reactions, by transition-state theory at 250 °C and 10 Pa, so the sort can change along the series. A product can fall back until its by-product leaves, or until a further step uses it up, which is assumed to take a second. An H atom that splits off an arriving molecule on a metal is assumed not to return. The layer is one packing in a small periodic cell, on an ideal slab, and a missing molecule repeats in every cell. A real layer has a range of gaps, and boundaries and dirt, and can spread aside to make room. A co-reactant can also change it, as by hydrolysing a silane's remaining ligands. So these numbers don't say whether a real film grows. No barrier in a layer has been checked against a measurement. Forty cases on layers were searched again, from another seed and with twice the effort. In r²SCAN+rVV10, 76 bound states moved by 0.06 eV on average (5% of the binding), and three were lower by 0.2 to 0.9 eV. 126 reactions' tops moved by 0.15 eV (13% of their mean distance from the gas's level): 12 were lower by 0.2 to 1.3 eV, and 14 higher by 0.2 to 1.0. So the fastest rate at 250 °C moved over a hundredfold on 17 of 75 faces. Both searches share their potentials and their rules for sites, and can miss the same path. These are calculated steps on ideal slabs, and no forecast of whether or where a film grows, even where the methods agree. A rule that we built on such steps called 22 of 50 published cases of selective deposition rightly (44%), where always saying “no selectivity” gets 25."], "members": [{"member": "amorphous Al₂O₃ with 7.2 OH per nm²", "r²SCAN+rVV10": -0.84, "rev-vdW-DF2": -0.76, "optB88-vdW": -1.16, "HSE06-D3(BJ)": -0.92}, {"member": "amorphous SiO₂ with 4.1 OH per nm²", "r²SCAN+rVV10": -0.72, "rev-vdW-DF2": -0.61, "optB88-vdW": -0.97, "HSE06-D3(BJ)": -0.76}, {"member": "bare Mo(110)", "r²SCAN+rVV10": -0.75, "rev-vdW-DF2": -0.64, "optB88-vdW": -0.94}, {"member": "bare W(110)", "r²SCAN+rVV10": -0.77, "rev-vdW-DF2": -0.68, "optB88-vdW": -1.0}], "agreement": {"margin": 0.1, "all methods": {"on_each_member's_sign": {"agree": 4, "disagree": 0}, "on_each_pair's_order": {"agree": 1, "disagree": 0, "too_close_to_tell": 5}}, "rev-vdW-DF2 against r²SCAN+rVV10": {"on_each_member's_sign": {"agree": 4, "disagree": 0}, "on_each_pair's_order": {"agree": 1, "disagree": 0, "too_close_to_tell": 5}, "mean_difference": 0.0975, "mean_absolute_difference_as_percent_of_the_mean_size": 12.7, "mean_absolute_difference_in_changes_between_members_as_percent_of_their_mean_size": null}, "optB88-vdW against r²SCAN+rVV10": {"on_each_member's_sign": {"agree": 4, "disagree": 0}, "on_each_pair's_order": {"agree": 1, "disagree": 0, "too_close_to_tell": 5}, "mean_difference": -0.247, "mean_absolute_difference_as_percent_of_the_mean_size": 32.1, "mean_absolute_difference_in_changes_between_members_as_percent_of_their_mean_size": null}, "HSE06-D3(BJ) against r²SCAN+rVV10": {"on_each_member's_sign": {"agree": 2, "disagree": 0}, "on_each_pair's_order": {"agree": 1, "disagree": 0}, "mean_difference": -0.06, "mean_absolute_difference_as_percent_of_the_mean_size": 7.7, "mean_absolute_difference_in_changes_between_members_as_percent_of_their_mean_size": 33.3}}}, {"quantity": "the energy of the fastest reaction's top on the full layer, from the reactants, in eV", "methods_and_checks": ["Plane-wave PAW DFT on slabs in the DFT code. Learned potentials proposed the structures, r²SCAN+rVV10 converged them, and any other method is a single point on those. Energies have no zero-point terms. Each member has the fastest of its searched reactions, by transition-state theory at 250 °C and 10 Pa, so the sort can change along the series. A product can fall back until its by-product leaves, or until a further step uses it up, which is assumed to take a second. An H atom that splits off an arriving molecule on a metal is assumed not to return. The layer is one packing in a small periodic cell, on an ideal slab, and a missing molecule repeats in every cell. A real layer has a range of gaps, and boundaries and dirt, and can spread aside to make room. A co-reactant can also change it, as by hydrolysing a silane's remaining ligands. So these numbers don't say whether a real film grows. No barrier in a layer has been checked against a measurement. Forty cases on layers were searched again, from another seed and with twice the effort. In r²SCAN+rVV10, 76 bound states moved by 0.06 eV on average (5% of the binding), and three were lower by 0.2 to 0.9 eV. 126 reactions' tops moved by 0.15 eV (13% of their mean distance from the gas's level): 12 were lower by 0.2 to 1.3 eV, and 14 higher by 0.2 to 1.0. So the fastest rate at 250 °C moved over a hundredfold on 17 of 75 faces. Both searches share their potentials and their rules for sites, and can miss the same path. These are calculated steps on ideal slabs, and no forecast of whether or where a film grows, even where the methods agree. A rule that we built on such steps called 22 of 50 published cases of selective deposition rightly (44%), where always saying “no selectivity” gets 25."], "members": [{"member": "amorphous Al₂O₃ with 7.2 OH per nm²", "note": "O–H* + Mo(PhEt)₂ → O–Mo(PhEt)(PhEt·H)*. Somewhere on its path other bonds changed too, or an inhibitor was pushed up.", "r²SCAN+rVV10": 3.49, "rev-vdW-DF2": 3.53, "optB88-vdW": 3.07, "HSE06-D3(BJ)": 3.61}, {"member": "amorphous SiO₂ with 4.1 OH per nm²", "note": "O–H* + Mo(PhEt)₂ → O–Mo(PhEt)(PhEt·H)*.", "r²SCAN+rVV10": 2.84, "rev-vdW-DF2": 3.02, "optB88-vdW": 2.54, "HSE06-D3(BJ)": 3.09}, {"member": "bare Mo(110)", "note": "Mo(PhEt)₂ → C₁₆H₁₉Mo* + H*, by C–H scission.", "r²SCAN+rVV10": 0.51, "rev-vdW-DF2": 0.72, "optB88-vdW": 0.57}], "agreement": {"margin": 0.1, "all methods": {"on_each_member's_sign": {"agree": 3, "disagree": 0}, "on_each_pair's_order": {"agree": 3, "disagree": 0}}, "rev-vdW-DF2 against r²SCAN+rVV10": {"on_each_member's_sign": {"agree": 3, "disagree": 0}, "on_each_pair's_order": {"agree": 3, "disagree": 0}, "mean_difference": 0.143, "mean_absolute_difference_as_percent_of_the_mean_size": 6.3, "mean_absolute_difference_in_changes_between_members_as_percent_of_their_mean_size": 5.7}, "optB88-vdW against r²SCAN+rVV10": {"on_each_member's_sign": {"agree": 3, "disagree": 0}, "on_each_pair's_order": {"agree": 3, "disagree": 0}, "mean_difference": -0.22, "mean_absolute_difference_as_percent_of_the_mean_size": 11.4, "mean_absolute_difference_in_changes_between_members_as_percent_of_their_mean_size": 16.1}, "HSE06-D3(BJ) against r²SCAN+rVV10": {"on_each_member's_sign": {"agree": 2, "disagree": 0}, "on_each_pair's_order": {"agree": 1, "disagree": 0}, "mean_difference": 0.185, "mean_absolute_difference_as_percent_of_the_mean_size": 5.8, "mean_absolute_difference_in_changes_between_members_as_percent_of_their_mean_size": 20.0}}}, {"quantity": "the whole precursor's adsorption energy on the layer with one molecule missing, in eV", "methods_and_checks": ["Plane-wave PAW DFT on slabs in the DFT code. Learned potentials proposed the structures, r²SCAN+rVV10 converged them, and any other method is a single point on those. Energies have no zero-point terms. Each member has the fastest of its searched reactions, by transition-state theory at 250 °C and 10 Pa, so the sort can change along the series. A product can fall back until its by-product leaves, or until a further step uses it up, which is assumed to take a second. An H atom that splits off an arriving molecule on a metal is assumed not to return. The layer is one packing in a small periodic cell, on an ideal slab, and a missing molecule repeats in every cell. A real layer has a range of gaps, and boundaries and dirt, and can spread aside to make room. A co-reactant can also change it, as by hydrolysing a silane's remaining ligands. So these numbers don't say whether a real film grows. No barrier in a layer has been checked against a measurement. Forty cases on layers were searched again, from another seed and with twice the effort. In r²SCAN+rVV10, 76 bound states moved by 0.06 eV on average (5% of the binding), and three were lower by 0.2 to 0.9 eV. 126 reactions' tops moved by 0.15 eV (13% of their mean distance from the gas's level): 12 were lower by 0.2 to 1.3 eV, and 14 higher by 0.2 to 1.0. So the fastest rate at 250 °C moved over a hundredfold on 17 of 75 faces. Both searches share their potentials and their rules for sites, and can miss the same path. These are calculated steps on ideal slabs, and no forecast of whether or where a film grows, even where the methods agree. A rule that we built on such steps called 22 of 50 published cases of selective deposition rightly (44%), where always saying “no selectivity” gets 25."], "members": [{"member": "amorphous Al₂O₃ with 7.2 OH per nm²", "r²SCAN+rVV10": -0.95, "rev-vdW-DF2": -0.83, "optB88-vdW": -1.29, "HSE06-D3(BJ)": -1.06}, {"member": "amorphous SiO₂ with 4.1 OH per nm²", "r²SCAN+rVV10": -0.87, "rev-vdW-DF2": -0.78, "optB88-vdW": -1.17, "HSE06-D3(BJ)": -0.94, "ωB97M-V": -0.99}, {"member": "bare Mo(110)", "r²SCAN+rVV10": -3.22, "rev-vdW-DF2": -2.81, "optB88-vdW": -2.87}, {"member": "bare W(110)", "r²SCAN+rVV10": -2.43, "rev-vdW-DF2": -1.96, "optB88-vdW": -1.95}], "agreement": {"margin": 0.1, "all methods": {"on_each_member's_sign": {"agree": 4, "disagree": 0}, "on_each_pair's_order": {"agree": 5, "disagree": 0, "too_close_to_tell": 1}}, "rev-vdW-DF2 against r²SCAN+rVV10": {"on_each_member's_sign": {"agree": 4, "disagree": 0}, "on_each_pair's_order": {"agree": 5, "disagree": 0, "too_close_to_tell": 1}, "mean_difference": 0.273, "mean_absolute_difference_as_percent_of_the_mean_size": 14.6, "mean_absolute_difference_in_changes_between_members_as_percent_of_their_mean_size": 16.8}, "optB88-vdW against r²SCAN+rVV10": {"on_each_member's_sign": {"agree": 4, "disagree": 0}, "on_each_pair's_order": {"agree": 5, "disagree": 0, "too_close_to_tell": 1}, "mean_difference": 0.0475, "mean_absolute_difference_as_percent_of_the_mean_size": 19.7, "mean_absolute_difference_in_changes_between_members_as_percent_of_their_mean_size": 36.5}, "HSE06-D3(BJ) against r²SCAN+rVV10": {"on_each_member's_sign": {"agree": 2, "disagree": 0}, "on_each_pair's_order": {"agree": 0, "disagree": 0, "too_close_to_tell": 1}, "mean_difference": -0.09, "mean_absolute_difference_as_percent_of_the_mean_size": 9.9, "mean_absolute_difference_in_changes_between_members_as_percent_of_their_mean_size": null}}}, {"quantity": "the energy of the fastest reaction's top on the layer with one molecule missing, from the reactants, in eV", "methods_and_checks": ["Plane-wave PAW DFT on slabs in the DFT code. Learned potentials proposed the structures, r²SCAN+rVV10 converged them, and any other method is a single point on those. Energies have no zero-point terms. Each member has the fastest of its searched reactions, by transition-state theory at 250 °C and 10 Pa, so the sort can change along the series. A product can fall back until its by-product leaves, or until a further step uses it up, which is assumed to take a second. An H atom that splits off an arriving molecule on a metal is assumed not to return. The layer is one packing in a small periodic cell, on an ideal slab, and a missing molecule repeats in every cell. A real layer has a range of gaps, and boundaries and dirt, and can spread aside to make room. A co-reactant can also change it, as by hydrolysing a silane's remaining ligands. So these numbers don't say whether a real film grows. No barrier in a layer has been checked against a measurement. Forty cases on layers were searched again, from another seed and with twice the effort. In r²SCAN+rVV10, 76 bound states moved by 0.06 eV on average (5% of the binding), and three were lower by 0.2 to 0.9 eV. 126 reactions' tops moved by 0.15 eV (13% of their mean distance from the gas's level): 12 were lower by 0.2 to 1.3 eV, and 14 higher by 0.2 to 1.0. So the fastest rate at 250 °C moved over a hundredfold on 17 of 75 faces. Both searches share their potentials and their rules for sites, and can miss the same path. These are calculated steps on ideal slabs, and no forecast of whether or where a film grows, even where the methods agree. A rule that we built on such steps called 22 of 50 published cases of selective deposition rightly (44%), where always saying “no selectivity” gets 25."], "members": [{"member": "amorphous Al₂O₃ with 7.2 OH per nm²", "note": "O–H* + Mo(PhEt)₂ → O–Mo(PhEt)(PhEt·H)*.", "r²SCAN+rVV10": 0.77, "rev-vdW-DF2": 0.89, "optB88-vdW": 0.36, "HSE06-D3(BJ)": 0.93}, {"member": "amorphous SiO₂ with 4.1 OH per nm²", "note": "O–H* + Mo(PhEt)₂ → O–Mo(PhEt)(PhEt·H)*. Its top is a constrained structure, and no saddle.", "r²SCAN+rVV10": 1.62, "rev-vdW-DF2": 1.74, "optB88-vdW": 1.27, "HSE06-D3(BJ)": 1.74, "ωB97M-V": 1.64}, {"member": "bare Mo(110)", "note": "Mo(PhEt)₂ → C₁₆H₁₉Mo* + H*, by C–H scission.", "r²SCAN+rVV10": -3.09, "rev-vdW-DF2": -2.68, "optB88-vdW": -2.7}, {"member": "bare W(110)", "note": "Mo(PhEt)₂ → C₁₆H₁₉Mo* + H*, by C–H scission.", "r²SCAN+rVV10": -2.38, "rev-vdW-DF2": -1.91, "optB88-vdW": -1.87}], "agreement": {"margin": 0.1, "all methods": {"on_each_member's_sign": {"agree": 4, "disagree": 0}, "on_each_pair's_order": {"agree": 6, "disagree": 0}}, "rev-vdW-DF2 against r²SCAN+rVV10": {"on_each_member's_sign": {"agree": 4, "disagree": 0}, "on_each_pair's_order": {"agree": 6, "disagree": 0}, "mean_difference": 0.28, "mean_absolute_difference_as_percent_of_the_mean_size": 14.2, "mean_absolute_difference_in_changes_between_members_as_percent_of_their_mean_size": 7.8}, "optB88-vdW against r²SCAN+rVV10": {"on_each_member's_sign": {"agree": 4, "disagree": 0}, "on_each_pair's_order": {"agree": 6, "disagree": 0}, "mean_difference": 0.035, "mean_absolute_difference_as_percent_of_the_mean_size": 21.1, "mean_absolute_difference_in_changes_between_members_as_percent_of_their_mean_size": 20.3}, "HSE06-D3(BJ) against r²SCAN+rVV10": {"on_each_member's_sign": {"agree": 2, "disagree": 0}, "on_each_pair's_order": {"agree": 1, "disagree": 0}, "mean_difference": 0.14, "mean_absolute_difference_as_percent_of_the_mean_size": 11.7, "mean_absolute_difference_in_changes_between_members_as_percent_of_their_mean_size": 4.7}}}]}